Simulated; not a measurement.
{"material": "Pnma Sr₂Sn(001) on F-43m ZnS(100)", "family": "junctions of semiconductors and insulators", "design": {"substrate": "ZnS", "film": "Sr2Sn", "fit": 1}, "method": "One abrupt interface between two stoichiometric slabs in vacuum, at 0 K, with the film strained to the substrate. Each crystal was relaxed beforehand in r²SCAN+rVV10 in VASP. The learned potential PET-MAD ranked its faces and endings, and with D3 chose the arrangement, and but for a ferromagnet set the film's thinning and inner displacements and each slab's far face, which DFT holds as they are. r²SCAN+rVV10 in our DFT code (PAW, 480 eV, dipole correction) relaxed up to 6 Å on each side of the interface, and the same atoms of each slab alone, for up to three pairs of endings. The values are those of the pair with the highest work of separation less what its two cuts cost in the potential. Band edges are those of the unstrained bulk crystals in HSE06, plus any spin–orbit shift from r²SCAN in VASP, lined up by the atoms' potentials in each slab's middle, and followed to the interface along any field there.", "check_against_measurements": {"summary": "The valence offsets were compared with published measurements on 103 pairs, whatever face was measured, and the conduction offsets on 40, many of them derived from measured gaps. They were 0.91 and 0.93 eV off (root mean square). Half of the valence offsets were within 0.38 eV, but 19 missed by over 1 eV, and the worst by 3.9 eV. Sorted afterwards, those with a face that is said to be made neutral by a partly filled plane, or with a warning of a field, did no better than predicting no change, and those with a gap of over 6 eV were about 1.2 eV off. The work and the dipole are unchecked. About a fifth of the library was added after this comparison: most of its magnets, ordered alloys and semimetals, every crystal of over 24 atoms, and those with Pr, Nd or a noble gas.", "properties": {"valence offset": {"bar": "missed, with a mean error in a change of 0.92 eV, against a bar of 0.35 and 1.76 for predicting no change", "least_change_taken_as_resolved": "0.95 eV"}, "conduction offset": {"bar": "missed, with a mean error in a change of 0.70 eV, against a bar of 0.35 and 1.42 for predicting no change", "least_change_taken_as_resolved": "0.95 eV"}}}, "known_limit": "Where a line on other endings gives only their values, their warnings weren't printed. Such an ending may have a field, charge in its bands, next to no gap or rearranged atoms, as about half of those in a test of junctions did. Our DFT code often warns that a k-mesh, which is shifted off Γ, lacks the crystal's symmetry. For 107 bulk crystals with that warning, the HSE06 gaps were within 0.1 eV of VASP's. Its effect on the slabs is untested.", "warnings": ["ZnS's bare levels, and so the dipole, are those of its partly filled plane, and may be far from a real surface's.", "Nothing tests whether the two crystals would react, or whether this interface could be grown. Other faces, endings or oxygen contents can give very different values."], "caution": "Some of these results are doubtful; see the notes after them.", "substrate": {"formula": "ZnS", "space_group": "F-43m", "lattice_lengths_A": [5.37, 5.37, 5.37], "face": "(100)", "cells_in_the_ending": 2, "outer_planes_before_relaxing": "Zn, S₂ at 1.3 Å, Zn₂ at 2.7 Å", "hse06_gap_eV": 3.4, "spin_orbit_coupling_included": true, "bare_ionisation_energy_eV": 6.3, "bare_electron_affinity_eV": 2.89}, "film": {"formula": "Sr2Sn", "space_group": "Pnma", "lattice_lengths_A": [8.388, 5.35, 10.078], "face": "(001)", "cells_in_the_ending": 1, "outer_planes_before_relaxing": "Sr, Sn at 0.7 Å, Sr at 1.1 Å, Sr at 2.6 Å", "hse06_gap_eV": 0.53, "spin_orbit_coupling_included": true, "bare_ionisation_energy_eV": 2.63, "bare_electron_affinity_eV": 2.1}, "fit": "2 cells of Sr₂Sn(001) on 6 of ZnS(100), with [010] along [001], in 86.5 Å² and 144 atoms; the film is strained by +0.4% and −4.0% in the plane and +1.4% along its normal", "values": {"valence_offset_eV": 1.93, "conduction_offset_eV": -0.95, "work_of_separation_J_per_m2": 1.38, "shortest_distance_across_A": 2.53, "interface_dipole_eV": -1.74, "alignment": "straddling (type I), with the lower conduction edge in Sr₂Sn and the higher valence edge in Sr₂Sn"}, "standard_errors": {}, "definitions": {"valence_offset_eV": "The film's valence edge less the substrate's.", "conduction_offset_eV": "The film's conduction edge less the substrate's.", "work_of_separation_J_per_m2": "The energy to part the interface into two relaxed slabs, with the film still strained.", "shortest_distance_across_A": "The shortest distance between an atom of the substrate and one of the film.", "interface_dipole_eV": "How far joining raises the film's levels against the substrate's, from where a common vacuum level puts them."}, "search": ["the learned potential PET-MAD, with D3's dispersion, relaxed 32 placings of 2 pairs of endings, and has a work of separation of 1.45 J/m² for this one", "ZnS(100) is made neutral by a partly filled outer plane, and ends, before relaxing and in 2 cells of its face, in Zn, S₂ at 1.3 Å, Zn₂ at 2.7 Å", "Sr₂Sn ends, before relaxing and in one cell of its face, in Sr, Sn at 0.7 Å, Sr at 1.1 Å, Sr at 2.6 Å"], "other_endings": ["in the same DFT with ZnS ending in S, Zn₂ at 1.3 Å, S₂ at 2.7 Å, which ranks 0.46 J/m² behind: valence offset +2.58 eV, conduction offset −0.30 eV, dipole −2.87 eV and work of separation 1.21 J/m²"], "bonding": "shortest distance across 2.53 Å (Sn–Zn, the film's atom first); contacts within 1.17 times their covalent radii and 0.7 Å of both atoms' shortest: Sn–Zn 3.5 per nm² at 2.53–2.69 Å, Sr–S 9.2 per nm² at 2.87–3.39 Å, Sr–Zn 4.6 per nm² at 3.13–3.20 Å", "structure": {"cell_A": [[3.798, 3.798, 0.0], [-11.392, 11.392, 0.0], [0.0, 0.0, 56.0]], "symbols": "Zn S S Zn Zn S S Zn Zn S S Zn Zn S S Zn Zn S S Zn Zn S S Zn Zn S S Zn Zn S S Zn Zn S S Zn Zn S S Zn Zn S S Zn Zn S S Zn Zn S S Zn Zn S S Zn Zn S S Zn Zn S S Zn Zn S S Zn Zn S S Zn Zn S S Zn Zn S S Zn Zn S S Zn Sr Sn Sr Sr Sn Sr Sr Sn Sr Sr Sn Sr Sr Sn Sr Sr Sn Sr Sr Sn Sr Sr Sn Sr Sr Sn Sr Sr Sn Sr Sr Sn Sr Sr Sn Sr Sr Sn Sr Sr Sn Sr Sr Sn Sr Sr Sn Sr Sr Sn Sr Sr Sn Sr Sr Sn Sr Sr Sn Sr", "substrate_atoms": 84, "positions_from_the_learned_potential_A": [[1.89, 1.9, 6.76], [-0.21, 1.9, 6.96], [0.2, 5.7, 6.96], [3.8, 3.8, 8.35], [-0.0, 3.8, 8.35], [1.9, 3.78, 9.7], [-1.9, 3.82, 9.7], [1.9, 1.9, 11.06], [-1.9, 1.9, 11.04], [-0.0, 1.9, 12.38], [0.0, 5.7, 12.38], [-3.8, 3.8, 13.72], [0.0, 3.8, 13.72], [1.9, 3.8, 15.07], [-1.9, 3.8, 15.07], [1.9, 1.9, 16.41], [-1.9, 1.9, 16.41], [0.0, 1.9, 17.75], [0.0, 5.7, 17.75], [-3.78, 3.79, 19.1], [0.01, 3.82, 19.1], [1.93, 3.79, 20.47], [-1.87, 3.83, 20.45], [-2.0, 5.76, 21.77], [-1.79, 1.92, 21.77], [0.04, 1.86, 23.34], [0.03, 5.87, 22.9], [-0.21, 4.02, 24.13], [-1.9, 5.7, 6.76], [-4.01, 5.7, 6.96], [-3.59, 9.5, 6.96], [-0.0, 7.6, 8.35], [-3.8, 7.6, 8.35], [-1.9, 7.58, 9.7], [-5.7, 7.61, 9.7], [-1.9, 5.7, 11.06], [-5.7, 5.7, 11.04], [-3.8, 5.7, 12.38], [-3.8, 9.49, 12.38], [-7.6, 7.6, 13.72], [-3.8, 7.6, 13.72], [-1.9, 7.6, 15.07], [-5.7, 7.6, 15.07], [-1.9, 5.7, 16.41], [-1.9, 9.49, 16.41], [-3.8, 5.7, 17.75], [-3.8, 9.49, 17.75], [-3.8, 11.39, 19.09], [-3.77, 7.6, 19.08], [-1.89, 7.65, 20.42], [-5.68, 7.55, 20.42], [-5.56, 9.39, 21.75], [-5.56, 5.69, 21.85], [-3.76, 5.88, 23.27], [-3.71, 9.38, 23.15], [-4.27, 11.16, 24.38], [-5.7, 9.5, 6.76], [-7.81, 9.5, 6.96], [-7.39, 13.29, 6.96], [-3.8, 11.39, 8.35], [-7.6, 11.4, 8.35], [-5.7, 11.38, 9.7], [-9.5, 11.41, 9.7], [-5.7, 9.5, 11.06], [-9.49, 9.49, 11.04], [-7.6, 9.49, 12.38], [-7.6, 13.29, 12.38], [-7.6, 15.19, 13.72], [-7.6, 11.39, 13.72], [-5.7, 11.39, 15.07], [-9.49, 11.39, 15.07], [-5.7, 9.49, 16.41], [-5.7, 13.29, 16.41], [-7.6, 9.49, 17.75], [-7.6, 13.29, 17.75], [3.78, 3.8, 19.07], [-7.62, 11.38, 19.07], [-5.74, 11.32, 20.44], [-9.52, 11.42, 20.44], [1.8, 1.91, 21.81], [-5.81, 13.28, 21.64], [-7.7, 9.28, 22.99], [-7.66, 13.28, 23.23], [-7.02, 11.22, 23.95], [-2.03, 6.29, 49.24], [-5.11, 5.57, 48.42], [-1.76, 2.22, 48.4], [-3.86, 8.12, 46.72], [-0.5, 4.76, 46.48], [-3.86, 4.32, 45.58], [-1.04, 1.5, 44.3], [-3.32, 7.58, 43.49], [-0.94, 5.2, 43.15], [-4.7, 5.16, 41.65], [-2.32, 2.78, 41.32], [-4.6, 8.86, 40.51], [-1.75, 6.01, 39.19], [-5.17, 5.63, 38.38], [-1.85, 2.31, 38.05], [-3.79, 8.05, 36.54], [-0.47, 4.73, 36.21], [-3.89, 4.35, 35.4], [-1.04, 1.5, 34.08], [-3.32, 7.58, 33.27], [-0.94, 5.2, 32.94], [-4.7, 5.16, 31.43], [-2.32, 2.78, 31.1], [-4.6, 8.86, 30.3], [-1.94, 6.05, 28.99], [-5.27, 5.53, 28.07], [-1.78, 2.1, 27.98], [-3.92, 7.79, 25.64], [-0.58, 4.65, 26.56], [-3.64, 3.82, 25.23], [-7.72, 11.98, 49.24], [-10.81, 11.27, 48.42], [-7.45, 7.91, 48.4], [1.83, 2.42, 46.72], [-6.2, 10.46, 46.48], [-9.56, 10.02, 45.58], [-6.74, 7.2, 44.3], [-9.02, 13.28, 43.49], [-6.64, 10.9, 43.15], [-10.4, 10.86, 41.65], [-8.02, 8.48, 41.32], [1.09, 3.16, 40.51], [-7.45, 11.71, 39.19], [-10.86, 11.33, 38.38], [-7.55, 8.01, 38.05], [1.91, 2.36, 36.54], [-6.17, 10.43, 36.21], [-9.58, 10.04, 35.4], [-6.74, 7.2, 34.08], [-9.02, 13.28, 33.27], [-6.64, 10.9, 32.94], [-10.4, 10.86, 31.43], [-8.02, 8.48, 31.1], [1.09, 3.16, 30.3], [-7.47, 11.84, 29.02], [-10.74, 11.3, 28.14], [-7.37, 8.0, 27.9], [1.83, 2.42, 25.92], [-6.06, 10.61, 26.26], [-9.53, 10.04, 25.35]], "relaxed_positions_A": [[1.89, 1.9, 6.76], [-0.21, 1.9, 6.96], [0.2, 5.7, 6.96], [3.8, 3.8, 8.35], [-0.0, 3.8, 8.35], [1.9, 3.78, 9.7], [-1.9, 3.82, 9.7], [1.9, 1.9, 11.06], [-1.9, 1.9, 11.04], [0.0, 1.9, 12.38], [0.0, 5.7, 12.38], [-3.8, 3.8, 13.72], [0.0, 3.8, 13.72], [1.9, 3.8, 15.07], [-1.9, 3.8, 15.07], [1.9, 1.9, 16.41], [-1.9, 1.9, 16.41], [0.0, 1.9, 17.75], [0.0, 5.7, 17.75], [-3.78, 3.79, 19.12], [0.01, 3.82, 19.11], [1.93, 3.8, 20.45], [-1.87, 3.83, 20.44], [-2.0, 5.77, 21.79], [-1.79, 1.92, 21.78], [0.06, 1.87, 23.3], [0.02, 5.87, 22.9], [-0.2, 4.01, 24.14], [-1.9, 5.7, 6.76], [-4.01, 5.7, 6.96], [-3.59, 9.5, 6.96], [-0.0, 7.6, 8.35], [-3.8, 7.6, 8.35], [-1.9, 7.58, 9.7], [-5.7, 7.61, 9.7], [-1.9, 5.7, 11.06], [-5.7, 5.7, 11.04], [-3.8, 5.7, 12.38], [-3.8, 9.49, 12.38], [-7.6, 7.6, 13.72], [-3.8, 7.6, 13.72], [-1.9, 7.6, 15.07], [-5.7, 7.6, 15.07], [-1.9, 5.7, 16.41], [-1.9, 9.49, 16.41], [-3.8, 5.7, 17.75], [-3.8, 9.49, 17.75], [-3.8, 11.38, 19.1], [-3.78, 7.6, 19.09], [-1.9, 7.65, 20.42], [-5.69, 7.54, 20.41], [-5.59, 9.39, 21.75], [-5.57, 5.7, 21.87], [-3.77, 5.88, 23.27], [-3.74, 9.4, 23.13], [-4.2, 11.18, 24.44], [-5.7, 9.5, 6.76], [-7.81, 9.5, 6.96], [-7.39, 13.29, 6.96], [-3.8, 11.39, 8.35], [-7.6, 11.4, 8.35], [-5.7, 11.38, 9.7], [-9.5, 11.41, 9.7], [-5.7, 9.5, 11.06], [-9.49, 9.49, 11.04], [-7.6, 9.49, 12.38], [-7.6, 13.29, 12.38], [-7.6, 15.19, 13.72], [-7.6, 11.39, 13.72], [-5.7, 11.39, 15.07], [-9.49, 11.39, 15.07], [-5.7, 9.49, 16.41], [-5.7, 13.29, 16.41], [-7.6, 9.49, 17.75], [-7.6, 13.29, 17.75], [3.78, 3.8, 19.08], [-7.62, 11.38, 19.08], [-5.74, 11.33, 20.43], [-9.52, 11.42, 20.43], [1.81, 1.92, 21.81], [-5.81, 13.29, 21.65], [-7.71, 9.3, 22.98], [-7.64, 13.3, 23.2], [-7.02, 11.24, 23.96], [-2.02, 6.27, 49.26], [-5.11, 5.56, 48.44], [-1.76, 2.21, 48.42], [-3.86, 8.11, 46.74], [-0.5, 4.75, 46.5], [-3.86, 4.31, 45.6], [-1.04, 1.49, 44.32], [-3.32, 7.57, 43.51], [-0.94, 5.19, 43.17], [-4.7, 5.15, 41.67], [-2.32, 2.77, 41.34], [-4.6, 8.85, 40.53], [-1.75, 6.0, 39.21], [-5.17, 5.62, 38.4], [-1.85, 2.3, 38.07], [-3.79, 8.04, 36.56], [-0.47, 4.72, 36.23], [-3.89, 4.34, 35.42], [-1.04, 1.49, 34.1], [-3.32, 7.57, 33.29], [-0.94, 5.19, 32.96], [-4.7, 5.15, 31.45], [-2.32, 2.77, 31.12], [-4.6, 8.85, 30.32], [-1.93, 6.05, 29.0], [-5.27, 5.52, 28.07], [-1.78, 2.08, 28.02], [-3.94, 7.81, 25.65], [-0.55, 4.62, 26.57], [-3.64, 3.81, 25.25], [-7.72, 11.97, 49.26], [-10.81, 11.26, 48.44], [-7.45, 7.9, 48.42], [1.83, 2.41, 46.74], [-6.2, 10.45, 46.5], [-9.56, 10.01, 45.6], [-6.74, 7.19, 44.32], [-9.02, 13.27, 43.51], [-6.64, 10.89, 43.17], [-10.4, 10.85, 41.67], [-8.02, 8.47, 41.34], [1.09, 3.15, 40.53], [-7.45, 11.7, 39.21], [-10.86, 11.32, 38.4], [-7.55, 8.0, 38.07], [1.91, 2.34, 36.56], [-6.17, 10.41, 36.23], [-9.58, 10.03, 35.42], [-6.74, 7.19, 34.1], [-9.02, 13.27, 33.29], [-6.64, 10.89, 32.96], [-10.4, 10.85, 31.45], [-8.02, 8.47, 31.12], [1.09, 3.15, 30.32], [-7.46, 11.84, 29.06], [-10.73, 11.29, 28.15], [-7.37, 7.98, 27.94], [1.83, 2.39, 25.96], [-6.08, 10.56, 26.26], [-9.52, 10.0, 25.39]], "largest_force_eV_per_A": 0.068}, "notes_on_the_results": {"warnings": ["The interface has rearranged, moving an atom of Zn in ZnS by 4.2 Å. The work includes that, and another search could end elsewhere."]}, "run_times": ["structure search with the learned potential PET-MAD and D3 (144 atoms): 280 s on 16 vCPUs (AMD EPYC).", "r²SCAN+rVV10 potentials and edges of a bulk crystal in our DFT code, 2 runs (2 to 12 atoms): 4 to 5 s each on 16 vCPUs (AMD EPYC).", "HSE06 band edges of a bulk crystal in our DFT code, 2 runs (2 to 12 atoms): 9 to 15 s each on 16 vCPUs (Intel Xeon).", "r²SCAN+rVV10 relaxation of a slab in our DFT code, 5 runs (60 to 144 atoms): 56 to 1,612 s each on 16 vCPUs (AMD EPYC, Intel Xeon).", "r²SCAN+rVV10 single point of a slab in our DFT code, 5 runs (60 to 144 atoms): 29 to 234 s each on 16 vCPUs (AMD EPYC, Intel Xeon)."]}